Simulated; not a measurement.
{"formula": "Zr4SnC3", "space_group": "P6_3/mmc", "property": "orbital make-up of the electronic states", "method": {"name": "r²SCAN, with Löwdin's projections of the states", "program": "our DFT code", "known_error": "In our tests on 61 crystals, our DFT code and VASP agreed within 0.05 eV on a centre and 1 point on a share nine times in ten, but another choice of orbitals often changes a share by 10 to 60% of itself, and typically moves a centre by 0.1 eV, or by 0.3 for an early metal's d and 0.7 for a metal's p."}, "notes": ["Our DFT code projects the states on free atoms' orbitals, made orthogonal by Löwdin's method, and our own script averages over energy, so counts and shares are approximate.", "A shell's centre is the mean energy of the middle 80% of its filled states, over all its element's atoms, and its marks are the means around their 10% and 90% points. Its count includes its share of the bonds, so a formally empty shell has one too.", "Energies are from the Fermi level, and states are counted down to −17 eV. A shell may have gaps between its marks, so its centre is a mean and needn't be a level. Weight in a distant band can pull a mark far out, and the centre too.", "Densities of states are of both spins, and are converged to about 5%, except beside narrow peaks and in dips. Those at the Fermi level are averaged over about 0.1 eV, so beside a steep edge they take in its tail.", "The rest of the states lies in shells that aren't named, such as most elements' outer s, or in no orbital, as between the atoms. Most metals' empty p shells aren't projected on, so their neighbours' counts and shares take in part of that weight.", "These states are calculated without spin–orbit coupling, which would split Sn 5p."], "structure": {"cell": {"a": 3.367, "c": 25.408}, "sites": [["Zr", "4e", 0, 0, 0.1543], ["Zr", "4f", "1/3", "2/3", 0.0513], ["Sn", "2c", "1/3", "2/3", 0.25], ["C", "2a", 0, 0, 0], ["C", "4f", "1/3", "2/3", 0.6089]], "relaxed_in": "r²SCAN", "starting_structure": "a guess, made by putting other elements into another crystal's structure, and relaxing or resizing it with learned potentials"}, "values": {"filled_shells": {"Zr 4d": {"electrons_per_atom": 2.8, "centre_eV": null, "lower_mark_eV": null, "upper_mark_eV": -1.0}, "Sn 5s": {"electrons_per_atom": 1.4, "centre_eV": -7.65, "lower_mark_eV": -9.8, "upper_mark_eV": -3.7}, "Sn 5p": {"electrons_per_atom": 2.8, "centre_eV": -3.0, "lower_mark_eV": null, "upper_mark_eV": -1.4}, "C 2p": {"electrons_per_atom": 3.3, "centre_eV": -3.18, "lower_mark_eV": -4.6, "upper_mark_eV": -2.0}}, "states_at_the_fermi_level_per_eV_per_atom": 0.29, "mean_states_per_eV_per_atom_in_ranges_from_the_fermi_level": {"−1.5 to 0 eV": 0.19, "−0.3 to 0 eV": 0.24, "0 to 0.3 eV": 0.27, "0 to 1.5 eV": 0.38}, "shares_at_the_fermi_level_percent": {"Zr 4d": 78, "C 2p": 10, "Sn 5p": 7, "Sn 5s": 1, "the rest": 5}, "states_at_the_fermi_level_per_eV_per_atom_of_its_element": {"Zr 4d": 0.45, "Sn 5s": 0.014, "Sn 5p": 0.15, "C 2p": 0.076}}, "ground_state": {"method": "r²SCAN", "program": "our DFT code", "energy_above_hull_meV_per_atom": 0, "magnetic_order": "none"}, "notes_on_the_results": {"notes": ["Part of Zr 4d lies far down, among the s bands, which pull its lower mark down to −8.6 eV, and can pull its centre too, which comes out at −3.25 eV, so neither is given as a value.", "Part of Sn 5p lies far down, among the s bands, which pull its lower mark down to −6.8 eV, so that isn't given as a value.", "Within 1.5 eV of the Fermi level the density of states, per eV and atom and averaged over about 0.1 eV, is highest (0.64) at the upper end of that range. Within 1.5 eV of the Fermi level it is lowest (0.13) at −0.55 eV."]}, "run_times": {"this_property": ["Our DFT code, r²SCAN single point with density of states (16 atoms, 432 k-points, 1,452-point k-mesh for the density of states): 21 s on 16 vCPUs (AMD EPYC)."]}}